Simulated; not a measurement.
{"material": "I-43d Cu₁₅Si₄(100) on P3₂21 CaIr₂P₂(10-10)", "family": "metals on semiconductors and insulators", "design": {"substrate": "CaIr2P2", "film": "Cu15Si4", "fit": 1}, "method": "One abrupt interface between two stoichiometric slabs in vacuum, at 0 K, with the film strained to the substrate. Indices are on the axes of each space group's standard setting. Each crystal was relaxed beforehand in r²SCAN+rVV10 in VASP. The learned potential PET-MAD ranked its faces and endings, and with D3 chose the arrangement, and but for magnetic metals and some other magnets set the film's thinning and inner displacements and each slab's far face, which DFT holds as they are. r²SCAN+rVV10 in our DFT code (PAW, 480 eV, dipole correction) relaxed up to 6 Å on each side of the interface, and the same atoms of each slab alone, for up to three pairs of endings. The values are those of the pair with the highest work of separation less the cost of its two cuts, which is the potential's less what the bare slabs gain in DFT. Band edges are those of the unstrained bulk crystals in HSE06, plus any spin–orbit shift from r²SCAN in VASP, lined up by the atoms' potentials in each slab's middle, and followed to the interface along any field there.", "check_against_measurements": {"summary": "The barriers were compared with published measurements on 249 pairs, whatever face was measured and with a pair's two barriers related by its measured gap, and were 0.45 eV off for electrons and 0.53 for holes (root mean square), with the largest misses on wide gaps. Their differences between two substrates under one metal beat predicting none, though for electrons only narrowly without the gaps of over 5 eV, but those between two metals on one substrate didn't: they were 0.44 eV off against 0.38, though 70% of those measured at 0.2 eV or more had the right sign. The works were compared with those of 62 pairs, mostly from liquid drops on ceramics or glass and then raised by 28% (the median by which the solid metals' calculated surface energies exceed their liquids' measured surface tensions), and were 0.76 J/m² too high on average, most of all on nitrides, SiC and diamond, and their differences were worse than predicting none (1.04 against 0.54 J/m²). The dipole is unchecked. Where two metals' barriers were calculated to differ by 0.65 eV or more, the measured difference was typically a third of that, so a ranking of metals is the calculation's, and may not hold in real contacts. The 25 electron barriers that were calculated at 0.6 eV or less, with 1.5 eV or more for holes, were 0.5 eV too low on average. About a fifth of the library was added after this comparison: most of its magnets, ordered alloys and semimetals, every crystal of over 24 atoms, and those with Pr, Nd or a noble gas. Eleven electron barriers with those metals, seven of them Cr's, were then 0.77 eV off, or 0.43 without Cr on BN, which was 2.2 eV too low. Three more were stopped unfinished.", "properties": {"electron barrier": {"bar": "missed, with an error in a change of substrate of 0.63 eV, against a bar of 0.40 and 1.31 for predicting no change", "least_change_taken_as_resolved": "0.65 eV"}, "hole barrier": {"bar": "missed, with an error in a change of substrate of 0.80 eV, against a bar of 0.40 and 1.71 for predicting no change", "least_change_taken_as_resolved": "0.8 eV"}}, "failed": {"a barrier's change between two metals on one substrate": "an error of 0.44 eV, against a bar of 0.40 and 0.38 for predicting no change", "work of separation": "an error in a change of 1.04 J/m², against a bar of 0.45 and 0.54 for predicting no change"}}, "known_limit": "Against measurements of liquid metals on crystals with a gap, this method's works of separation did worse than predicting no change. They are those of ideal, clean faces, and can be many times the measured ones, above all on diamond, SiC and nitrides.", "warnings": ["Only those faces of Cu₁₅Si₄ that have small cells were tried, so it may have one of lower energy.", "Nothing tests how far the two crystals would react in time, or whether this interface could be grown. Other faces, endings or oxygen contents can give very different values."], "caution": "Some of these results are doubtful; see the notes after them.", "substrate": {"formula": "CaIr2P2", "space_group": "P3_221", "lattice_lengths_A": [6.59, 6.59, 7.04], "face": "(10-10)", "cells_in_the_ending": 1, "outer_planes_before_relaxing": "Ir, Ca at 0.7 Å, P at 1.0 Å, P at 1.7 Å (the cut goes through a plane of Ir₂, and leaves it partly filled, with Ir)", "on_the_relaxed_bare_face": "each element's outermost atom lies at a depth of 0.0 Å for Ir, 0.7 Å for Ca and 0.8 Å for P", "hse06_gap_eV": 0.67, "r2scan_rvv10_gap_without_spin_orbit_coupling_eV": 0.55, "spin_orbit_coupling_included": true, "bare_ionisation_energy_eV": 3.64, "bare_electron_affinity_eV": 2.97}, "film": {"formula": "Cu15Si4", "space_group": "I-43d", "lattice_lengths_A": [9.591, 9.591, 9.591], "face": "(100)", "cells_in_the_ending": 1, "outer_planes_before_relaxing": "Cu₂Si₂, Cu₄ at 0.6 Å, Cu₃ at 0.9 Å, Cu₂ at 1.2 Å", "on_the_relaxed_bare_face": "each element's outermost atom lies at a depth of 0.0 Å for Si and 0.0 Å for Cu", "note": "The lattice lengths are the unstrained crystal's, and the bare levels the strained film's.", "bare_work_function_eV": 4.72}, "fit": "1 cell of Cu₁₅Si₄(100) on 2 of CaIr₂P₂(10-10), with [001] along [1-21-3], in 92.8 Å² and 215 atoms; the film is strained by +3.8% and −2.8% in the plane and −0.5% along its normal", "values": {"electron_barrier_eV": 0.51, "hole_barrier_eV": 0.16, "work_of_separation_J_per_m2": 2.34, "shortest_distance_across_A": 2.25, "interface_dipole_eV": 1.24}, "standard_errors": {"work_of_separation_J_per_m2": 0.02, "electron_barrier_eV": 0.02, "hole_barrier_eV": 0.02, "interface_dipole_eV": 0.02}, "definitions": {"electron_barrier_eV": "The substrate's conduction edge less the Fermi level.", "hole_barrier_eV": "The Fermi level less the substrate's valence edge.", "work_of_separation_J_per_m2": "The energy to part the interface into two relaxed slabs, with the film still strained.", "shortest_distance_across_A": "The shortest distance between an atom of the substrate and one of the film.", "interface_dipole_eV": "How far joining raises the film's levels against the substrate's, from where a common vacuum level puts them.", "standard_errors": "Rough allowances for tied endings, a field in a slab, charge in r²SCAN's bands or a semimetal's gap on the k-mesh. They aren't statistical, and leave out the method's own error."}, "search": ["the learned potential PET-MAD, with D3's dispersion, relaxed 64 placings of 3 pairs of endings, and has a work of separation of 2.72 J/m² for this one", "CaIr₂P₂ ends, before relaxing and in one cell of its face, in Ir, Ca at 0.7 Å, P at 1.0 Å, P at 1.7 Å (the cut goes through a plane of Ir₂, and leaves it partly filled, with Ir)", "Cu₁₅Si₄ ends, before relaxing and in one cell of its face, in Cu₂Si₂, Cu₄ at 0.6 Å, Cu₃ at 0.9 Å, Cu₂ at 1.2 Å"], "other_endings": ["in the same DFT with Cu₁₅Si₄ ending in Cu, Cu₂Si₂ at 0.4 Å, Cu₄ at 1.0 Å, Cu₃ at 1.3 Å (the cut goes through a plane of Cu₂, and leaves it partly filled, with Cu), which ranks 0.03 J/m² behind: electron barrier 0.47 eV, hole barrier 0.20 eV, dipole +1.28 eV and work of separation 2.30 J/m², with a bare work function of 4.72 eV for Cu₁₅Si₄ and Cu–P nearest across (its joined cell's furthest atom, of Cu, moved 1.94 Å; less sure, for states deep in a bare slab's gap and a rearranged joined cell)", "in the same DFT with Cu₁₅Si₄ ending in Cu₂, Cu₂Si₂ at 0.4 Å, Cu₄ at 1.0 Å, Cu₃ at 1.3 Å, which ranks 0.14 J/m² behind: electron barrier 0.46 eV, hole barrier 0.21 eV, dipole +1.30 eV and work of separation 2.20 J/m², with a bare work function of 4.73 eV for Cu₁₅Si₄ and Cu–P nearest across (its joined cell's furthest atom, of Cu, moved 1.82 Å; less sure, for states deep in a bare slab's gap and a rearranged joined cell)", "another pair of endings ties with the first, in this ranking or in the potential's alone, so its values could have come first"], "bonding": "shortest distance across 2.25 Å (Cu–P, the film's atom first); contacts within 1.17 times their covalent radii and 0.7 Å of both atoms' shortest: Cu–P 5.4 per nm² at 2.25–2.53 Å, Si–Ir 4.3 per nm² at 2.35–2.72 Å, Si–P 1.1 per nm² at 2.53 Å, Cu–Ir 11.9 per nm² at 2.58–2.91 Å, Cu–Ca 4.3 per nm² at 2.81–3.14 Å, Si–Ca 1.1 per nm² at 3.13 Å", "structure": {"cell_A": [[6.59, 7.04, 0.0], [-6.59, 7.04, 0.0], [0.0, 0.0, 48.0]], "symbols": "Ir Ca P P Ir P Ca Ir Ir P Ir P P Ca Ir Ir Ca P P Ir P Ca Ir Ir P Ir P P Ca Ir Ir Ca P P Ir P Ca Ir Ir P Ir P P Ca Ir Ir Ca P P Ir P Ca Ir Ir P Ir P P Ca Ir Ir Ca P P Ir P Ca Ir Ir P Ir P P Ca Ir Ir Ca P P Ir P Ca Ir Ir P Ir P P Ca Ir Ir Ca P P Ir P Ca Ir Ir P Ir P P Ca Ir Ir Ca P P Ir P Ca Ir Ir P Ir P P Ca Ir Cu Cu Cu Cu Si Si Cu Cu Cu Cu Cu Cu Cu Cu Cu Si Si Cu Cu Cu Cu Cu Cu Si Si Cu Cu Cu Cu Cu Cu Cu Cu Cu Si Si Cu Cu Cu Cu Cu Cu Si Si Cu Cu Cu Cu Cu Cu Cu Cu Cu Si Si Cu Cu Cu Cu Cu Cu Si Si Cu Cu Cu Cu Cu Cu Cu Cu Cu Si Si Cu Cu Cu Cu Cu Cu Si Si Cu Cu Cu Cu Cu Cu Cu Cu Cu Si Si Cu Cu", "substrate_atoms": 120, "positions_from_the_learned_potential_A": [[1.98, 5.87, 6.7], [-1.96, 6.99, 7.36], [3.18, 4.25, 7.52], [-4.72, 7.42, 8.16], [-3.66, 9.38, 8.77], [-1.34, 9.73, 8.66], [0.81, 4.68, 9.33], [4.32, 4.68, 9.55], [0.17, 1.18, 9.49], [5.24, 6.74, 10.15], [-3.68, 7.04, 10.3], [1.85, 2.03, 10.79], [2.93, 4.99, 11.41], [-1.91, 9.41, 11.64], [4.89, 5.87, 12.24], [1.6, 3.52, 12.42], [-5.28, 7.04, 12.92], [-0.36, 11.43, 13.24], [-1.5, 7.34, 13.9], [-0.45, 9.39, 14.41], [1.86, 2.65, 14.53], [3.98, 4.69, 15.18], [0.9, 4.69, 15.18], [-3.19, 8.21, 15.18], [1.86, 6.74, 15.84], [-0.45, 7.04, 15.96], [-1.5, 9.09, 16.46], [-0.36, 12.04, 17.12], [1.3, 2.35, 17.44], [1.6, 5.87, 17.95], [-1.7, 10.56, 18.13], [-1.99, 7.04, 18.63], [2.93, 4.39, 18.95], [-4.79, 7.34, 19.61], [-3.74, 9.39, 20.11], [-1.44, 9.69, 20.23], [0.69, 4.69, 20.89], [4.19, 4.69, 20.89], [0.1, 1.17, 20.89], [5.15, 6.74, 21.55], [-3.74, 7.04, 21.67], [1.8, 2.05, 22.17], [2.93, 5.0, 22.83], [-1.99, 9.39, 23.15], [4.89, 5.87, 23.65], [1.57, 3.55, 23.79], [-5.2, 7.01, 24.46], [-0.36, 11.45, 24.66], [-1.43, 7.34, 25.31], [-0.36, 9.39, 25.75], [1.94, 2.7, 25.86], [4.07, 4.79, 26.77], [0.97, 4.76, 26.52], [-3.14, 8.23, 26.53], [1.95, 6.72, 27.55], [-0.44, 7.13, 27.51], [-1.46, 9.18, 27.77], [-0.07, 12.04, 28.58], [1.39, 2.36, 28.54], [-1.43, 10.43, 29.58], [-4.61, 5.87, 6.7], [4.63, 6.99, 7.36], [-3.41, 4.25, 7.52], [1.87, 7.42, 8.16], [2.93, 9.38, 8.77], [-1.34, 2.69, 8.66], [0.81, 11.72, 9.33], [-2.27, 4.68, 9.55], [0.17, 8.22, 9.49], [-1.35, 6.74, 10.15], [2.91, 7.04, 10.3], [1.85, 9.07, 10.79], [-3.66, 4.99, 11.41], [-1.91, 2.37, 11.64], [-1.7, 5.87, 12.24], [1.6, 10.56, 12.42], [1.3, 7.04, 12.92], [-0.36, 4.39, 13.24], [5.09, 7.34, 13.9], [-0.45, 2.35, 14.41], [1.86, 9.69, 14.53], [-2.61, 4.69, 15.18], [0.9, 11.73, 15.18], [3.4, 8.21, 15.18], [-4.73, 6.74, 15.84], [6.14, 7.04, 15.96], [-1.5, 2.05, 16.46], [-0.36, 5.0, 17.12], [1.3, 9.39, 17.44], [-4.99, 5.87, 17.95], [-1.7, 3.52, 18.13], [4.6, 7.04, 18.63], [-3.65, 4.39, 18.95], [1.8, 7.34, 19.61], [2.85, 9.39, 20.11], [-1.44, 2.65, 20.23], [0.69, 11.73, 20.89], [-2.4, 4.69, 20.89], [0.1, 8.21, 20.89], [-1.44, 6.74, 21.55], [2.85, 7.04, 21.67], [1.8, 9.09, 22.17], [-3.65, 5.0, 22.83], [-1.99, 2.35, 23.15], [-1.7, 5.87, 23.65], [1.6, 10.57, 23.83], [1.4, 7.02, 24.45], [-0.39, 4.39, 24.65], [5.16, 7.35, 25.28], [-0.39, 2.35, 25.77], [1.96, 9.67, 25.92], [-2.52, 4.72, 26.74], [1.03, 11.73, 26.54], [3.47, 8.18, 26.57], [-4.61, 6.7, 27.52], [6.22, 7.03, 27.31], [-1.44, 1.96, 27.89], [-0.19, 5.05, 28.48], [1.67, 9.43, 28.82], [-1.36, 3.45, 29.5], [0.23, 8.47, 41.3], [1.74, 3.53, 41.3], [-0.4, 5.98, 41.06], [2.37, 6.02, 41.05], [-0.58, 3.47, 41.06], [2.55, 8.53, 41.06], [-2.87, 3.63, 40.68], [4.85, 8.37, 40.69], [5.13, 5.56, 40.31], [-3.17, 6.44, 40.31], [-5.61, 6.0, 40.31], [1.25, 10.5, 40.33], [0.72, 1.51, 40.33], [-3.44, 8.87, 40.06], [-1.18, 10.17, 40.05], [3.25, 4.24, 39.65], [-1.28, 7.76, 39.65], [1.17, 7.31, 39.42], [0.8, 4.69, 39.42], [3.53, 6.96, 39.1], [-1.56, 5.04, 39.1], [2.86, 9.34, 38.74], [-0.9, 2.66, 38.74], [5.95, 7.18, 38.79], [-3.98, 4.83, 38.79], [-4.89, 7.33, 38.39], [0.27, 11.71, 38.39], [1.82, 2.88, 38.09], [0.14, 9.11, 38.08], [-2.31, 9.52, 37.97], [4.57, 5.09, 37.81], [-2.6, 6.91, 37.81], [-0.21, 6.67, 37.6], [2.17, 5.32, 37.59], [-0.09, 4.28, 37.17], [2.06, 7.72, 37.17], [4.48, 8.15, 37.15], [-2.51, 3.85, 37.15], [0.22, 1.57, 36.77], [1.75, 10.43, 36.76], [-0.32, 13.24, 36.47], [-4.3, 5.81, 36.47], [-0.65, 10.65, 36.37], [-3.97, 8.4, 36.37], [-2.96, 10.78, 35.96], [-1.66, 8.27, 35.96], [-1.5, 5.63, 35.73], [3.47, 6.38, 35.73], [0.98, 6.0, 35.58], [1.28, 3.39, 35.48], [0.68, 8.61, 35.48], [3.12, 8.87, 35.28], [-1.2, 3.19, 35.25], [-3.42, 4.22, 34.84], [5.35, 7.8, 34.88], [-5.49, 7.31, 34.71], [0.85, 11.72, 34.8], [-3.17, 6.87, 34.45], [-1.5, 12.14, 34.4], [-3.51, 9.28, 34.09], [-0.88, 9.62, 33.98], [-0.65, 7.13, 34.08], [2.71, 4.79, 34.05], [1.74, 7.35, 33.7], [0.41, 4.98, 33.38], [1.73, 9.92, 33.31], [0.14, 2.18, 33.5], [4.19, 9.47, 33.2], [-1.99, 5.14, 33.23], [4.09, 6.98, 33.13], [-0.09, 13.84, 32.51], [-4.44, 5.44, 32.69], [-0.1, 11.45, 32.63], [-4.52, 7.87, 32.46], [-2.08, 7.75, 32.35], [-2.29, 10.63, 32.3], [0.19, 6.96, 31.69], [1.86, 3.36, 32.21], [-1.94, 5.73, 30.8], [2.4, 5.79, 31.94], [-0.9, 3.62, 31.84], [2.37, 8.26, 31.6], [3.18, 10.66, 31.24], [4.6, 8.26, 30.93], [4.83, 5.68, 31.1], [-4.19, 6.68, 30.31], [-0.07, 13.94, 29.88], [0.93, 11.74, 30.61], [0.41, 1.81, 31.08], [-3.33, 8.95, 30.69], [0.14, 9.38, 31.47], [3.08, 4.3, 30.24], [-1.17, 7.91, 29.93], [2.72, 6.62, 29.71], [0.74, 4.76, 30.49]], "relaxed_positions_A": [[1.98, 5.87, 6.7], [-1.96, 6.99, 7.36], [3.18, 4.25, 7.52], [-4.72, 7.42, 8.16], [-3.66, 9.38, 8.77], [-1.34, 9.73, 8.66], [0.81, 4.68, 9.33], [4.32, 4.68, 9.55], [0.17, 1.18, 9.49], [5.24, 6.74, 10.15], [-3.68, 7.04, 10.3], [1.85, 2.03, 10.79], [2.93, 4.99, 11.41], [-1.91, 9.41, 11.64], [4.89, 5.87, 12.24], [1.6, 3.52, 12.42], [-5.28, 7.04, 12.92], [-0.36, 11.43, 13.24], [-1.5, 7.34, 13.9], [-0.45, 9.39, 14.41], [1.86, 2.65, 14.53], [3.98, 4.69, 15.18], [0.9, 4.69, 15.18], [-3.19, 8.21, 15.18], [1.86, 6.74, 15.84], [-0.45, 7.04, 15.96], [-1.5, 9.09, 16.46], [-0.36, 12.04, 17.12], [1.3, 2.35, 17.44], [1.6, 5.87, 17.95], [-1.7, 10.56, 18.13], [-1.99, 7.04, 18.63], [2.93, 4.39, 18.95], [-4.79, 7.34, 19.61], [-3.74, 9.39, 20.11], [-1.44, 9.69, 20.23], [0.69, 4.69, 20.89], [4.19, 4.69, 20.89], [0.1, 1.17, 20.89], [5.15, 6.74, 21.55], [-3.74, 7.04, 21.67], [1.8, 2.05, 22.17], [2.93, 5.0, 22.83], [-1.99, 9.39, 23.15], [4.89, 5.87, 23.65], [1.59, 3.54, 23.8], [-5.21, 7.01, 24.47], [-0.33, 11.45, 24.67], [-1.43, 7.33, 25.33], [-0.4, 9.39, 25.8], [1.93, 2.68, 25.87], [4.09, 4.78, 26.73], [0.96, 4.74, 26.55], [-3.15, 8.21, 26.55], [1.95, 6.71, 27.54], [-0.45, 7.09, 27.54], [-1.49, 9.13, 27.81], [-0.14, 12.04, 28.63], [1.38, 2.37, 28.55], [-1.53, 10.42, 29.61], [-4.61, 5.87, 6.7], [4.63, 6.99, 7.36], [-3.41, 4.25, 7.52], [1.87, 7.42, 8.16], [2.93, 9.38, 8.77], [-1.34, 2.69, 8.66], [0.81, 11.72, 9.33], [-2.27, 4.68, 9.55], [0.17, 8.22, 9.49], [-1.35, 6.74, 10.15], [2.91, 7.04, 10.3], [1.85, 9.07, 10.79], [-3.66, 4.99, 11.41], [-1.91, 2.37, 11.64], [-1.7, 5.87, 12.24], [1.6, 10.56, 12.42], [1.3, 7.04, 12.92], [-0.36, 4.39, 13.24], [5.09, 7.34, 13.9], [-0.45, 2.35, 14.41], [1.86, 9.69, 14.53], [-2.61, 4.69, 15.18], [0.9, 11.73, 15.18], [3.4, 8.21, 15.18], [-4.73, 6.74, 15.84], [6.14, 7.04, 15.96], [-1.5, 2.05, 16.46], [-0.36, 5.0, 17.12], [1.3, 9.39, 17.44], [-4.99, 5.87, 17.95], [-1.7, 3.52, 18.13], [4.6, 7.04, 18.63], [-3.65, 4.39, 18.95], [1.8, 7.34, 19.61], [2.85, 9.39, 20.11], [-1.44, 2.65, 20.23], [0.69, 11.73, 20.89], [-2.4, 4.69, 20.89], [0.1, 8.21, 20.89], [-1.44, 6.74, 21.55], [2.85, 7.04, 21.67], [1.8, 9.09, 22.17], [-3.65, 5.0, 22.83], [-1.99, 2.35, 23.15], [-1.7, 5.87, 23.65], [1.6, 10.56, 23.83], [1.38, 7.03, 24.43], [-0.36, 4.39, 24.64], [5.15, 7.34, 25.31], [-0.4, 2.35, 25.8], [1.93, 9.69, 25.93], [-2.53, 4.71, 26.68], [0.97, 11.73, 26.62], [3.44, 8.18, 26.58], [-4.59, 6.68, 27.57], [6.23, 7.04, 27.36], [-1.46, 1.97, 27.88], [-0.22, 5.01, 28.47], [1.55, 9.44, 28.82], [-1.36, 3.43, 29.55], [0.16, 8.46, 41.37], [1.68, 3.52, 41.38], [-0.46, 5.97, 41.14], [2.3, 6.0, 41.13], [-0.64, 3.46, 41.14], [2.48, 8.52, 41.14], [-2.94, 3.62, 40.76], [4.78, 8.35, 40.77], [5.07, 5.55, 40.39], [-3.23, 6.43, 40.39], [-5.67, 5.99, 40.38], [1.19, 10.49, 40.41], [0.65, 1.5, 40.4], [-3.5, 8.86, 40.14], [-1.24, 10.16, 40.13], [3.19, 4.23, 39.72], [-1.35, 7.75, 39.73], [1.1, 7.3, 39.5], [0.74, 4.67, 39.5], [3.46, 6.95, 39.17], [-1.62, 5.03, 39.18], [2.8, 9.33, 38.82], [-0.97, 2.65, 38.82], [5.88, 7.16, 38.87], [-4.05, 4.82, 38.87], [-4.96, 7.32, 38.46], [0.21, 11.7, 38.47], [1.75, 2.87, 38.16], [0.08, 9.1, 38.16], [-2.38, 9.51, 38.05], [4.5, 5.08, 37.89], [-2.66, 6.9, 37.89], [-0.27, 6.66, 37.68], [2.11, 5.31, 37.67], [-0.16, 4.27, 37.25], [1.99, 7.7, 37.25], [4.41, 8.14, 37.23], [-2.58, 3.84, 37.23], [0.15, 1.56, 36.84], [1.68, 10.42, 36.84], [-0.39, 13.22, 36.55], [-4.36, 5.8, 36.55], [-0.72, 10.63, 36.45], [-4.04, 8.39, 36.45], [-3.03, 10.76, 36.04], [-1.72, 8.26, 36.03], [-1.57, 5.62, 35.81], [3.4, 6.37, 35.81], [0.92, 5.99, 35.66], [1.22, 3.38, 35.56], [0.62, 8.6, 35.56], [3.06, 8.87, 35.34], [-1.25, 3.18, 35.32], [-3.48, 4.22, 34.91], [5.27, 7.79, 34.96], [-5.56, 7.29, 34.77], [0.8, 11.68, 34.88], [-3.24, 6.85, 34.54], [-1.56, 12.15, 34.47], [-3.58, 9.26, 34.14], [-0.96, 9.62, 34.05], [-0.71, 7.13, 34.16], [2.67, 4.77, 34.11], [1.69, 7.35, 33.76], [0.36, 4.97, 33.47], [1.66, 9.91, 33.34], [0.06, 2.14, 33.55], [4.11, 9.5, 33.25], [-2.05, 5.13, 33.29], [4.04, 6.98, 33.17], [-0.12, 13.82, 32.49], [-4.49, 5.42, 32.75], [-0.14, 11.44, 32.72], [-4.59, 7.84, 32.46], [-2.15, 7.76, 32.44], [-2.37, 10.69, 32.35], [0.12, 6.93, 31.76], [1.78, 3.35, 32.27], [-2.02, 5.71, 30.86], [2.34, 5.77, 32.0], [-0.94, 3.63, 31.9], [2.28, 8.26, 31.63], [3.14, 10.64, 31.24], [4.55, 8.26, 30.98], [4.75, 5.7, 31.1], [-4.19, 6.66, 30.07], [-0.12, 13.95, 29.93], [0.84, 11.73, 30.67], [0.35, 1.83, 31.11], [-3.4, 8.95, 30.77], [-0.04, 9.37, 31.53], [3.0, 4.31, 30.27], [-1.29, 7.88, 30.0], [2.54, 6.63, 29.76], [0.68, 4.75, 30.52]], "largest_force_eV_per_A": 0.056}, "notes_on_the_results": {"warnings": ["Alone, the slab of CaIr₂P₂ has states deep in its gap, as a face that isn't fully reconstructed does. Its bare levels, the dipole and the work may therefore be far from a real surface's, and so may the line-up where the crystals hardly bond.", "The joined cell has rearranged, moving an atom of Cu in Cu₁₅Si₄ by 1.9 Å, and another search could end elsewhere."]}, "run_times": ["structure search with the learned potential PET-MAD and D3 (215 atoms): 1,042 s on 16 vCPUs (AMD EPYC).", "r²SCAN+rVV10 potentials and edges of a bulk crystal in our DFT code (15 atoms): 7 s on 16 vCPUs (AMD EPYC).", "HSE06 band edges of a bulk crystal in our DFT code (15 atoms): 17 s on 60 vCPUs (AMD EPYC).", "r²SCAN+rVV10 relaxation of a slab in our DFT code, 7 runs (95 to 215 atoms): 103 to 1,373 s each on 16 vCPUs (AMD EPYC).", "r²SCAN+rVV10 single point of a slab in our DFT code, 3 runs (215 atoms): 438 to 547 s each on 60 vCPUs (Intel Xeon).", "r²SCAN+rVV10 single point of a slab in our DFT code, 4 runs (95 to 120 atoms): 138 to 151 s each on 16 vCPUs (AMD EPYC)."]}